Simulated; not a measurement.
{"formula": "Fr2TcF7", "space_group": "C2/c", "property": "relaxed structure and formation energy", "method": {"name": "r²SCAN", "program": "dft", "known_error": "On oxides and halides in our tests, it missed measured formation enthalpies by 0.07 eV per atom and volumes by 1% on average."}, "notes": ["The values with spin–orbit coupling rest on a further run, with no atom moved and the spins started along c. All the others leave it out.", "The hull is built from a list of measured and predicted phases of these elements, in the same method. Most of those were relaxed by a learned potential and then loosely by DFT, which in a few left the potential's cell as it was.", "The density takes Tc's mass number as 98.", "A label such as F1 counts that element's sites, in the structure's order.", "The formation energy is relative to bcc Fr (a calculated form, as the solid has never been made), hcp Tc and F₂ molecules.", "Our list of phases has no other structure of this formula, so none was compared.", "Nearly all the compounds of Fr from which the hull is built are copies of like elements' compounds, so a missing competing phase is likelier than usual.", "r²SCAN can choose the wrong magnetic order, or give one to a crystal that really has none."], "caution": "Some of these results are doubtful; see the notes after them.", "structure": {"cell": {"a": 15.75, "b": 6.51, "c": 10.614, "beta": 134.49}, "sites": [["Fr", "8f", 0.1678, 0.0412, 0.2539], ["Tc", "4e", 0, 0.5256, 0.25], ["F", "4e", 0, 0.824, 0.25], ["F", "8f", 0.0675, 0.2827, 0.4015], ["F", "8f", 0.0742, 0.3841, 0.9809], ["F", "8f", 0.1513, 0.4684, 0.8198]], "relaxed_in": "r²SCAN", "before_relaxation": {"source": "a guess, made by putting other elements into another crystal's structure, with its cell estimated from like compounds, by learned potentials and a fit to DFT's volumes", "space_group": "C2/c", "cell": {"a": 15.18, "b": 6.626, "c": 10.803, "beta": 134.63}, "sites": [["Fr", "8f", 0.1705, 0.0604, 0.2599], ["Tc", "4e", 0, 0.5377, 0.25], ["F", "4e", 0, 0.8344, 0.25], ["F", "8f", 0.0722, 0.2948, 0.4012], ["F", "8f", 0.0737, 0.3749, 0.9777], ["F", "8f", 0.1589, 0.4553, 0.8202]]}}, "values": {"formation_energy_eV_per_atom": -2.686, "energy_above_hull_meV_per_atom": 0, "band_gap_eV": 2.27, "gap_is_direct": false, "least_direct_gap_eV": 2.28, "density_g_per_cm3": 5.79, "volume_Å3_per_atom": 19.41, "magnetic_order": "antiferromagnetic", "kind_of_order_is_decided_in_this_method": false, "net_moment_μB_per_formula_unit": 0.0, "formation_energy_with_spin_orbit_eV_per_atom": -2.686, "band_gap_with_spin_orbit_eV": 2.24, "dimensions_of_bonding": 3, "is_polar": false, "nearest_neighbours_Å": {"Tc–F": 1.92, "Fr–F": 2.97}, "neighbours": {"Fr": "11 F at 2.97 to 3.56 Å [1 more F at 3.88 Å]", "Tc": "7 F (2 at 1.92, 3 at 1.94 and 2 at 1.95 Å) [TcF₇ pentagonal bipyramid]", "F1": "1 Tc at 1.94 Å and 2 Fr at 2.97 Å", "F2": "1 Tc at 1.95 Å and 4 Fr at 3.22 to 3.56 Å", "F3": "1 Tc at 1.92 Å and 2 Fr at 3.07 and 3.09 Å", "F4": "1 Tc at 1.94 Å and 4 Fr (1 at 3.28, 1 at 3.32 and 2 at 3.44 Å)"}, "lowest_mixture_of_other_formulas": [{"formula": "Fr3TcF7", "space_group": "P4/mbm", "share_of_atoms": 0.55, "formation_energy_eV_per_atom": -2.834, "structure_is_by_analogy": true}, {"formula": "FrTcF8", "space_group": "P4/nmm", "share_of_atoms": 0.25, "formation_energy_eV_per_atom": -2.221, "structure_is_by_analogy": true}, {"formula": "FrTcF6", "space_group": "R-3m", "share_of_atoms": 0.2, "formation_energy_eV_per_atom": -2.599, "structure_is_by_analogy": true}], "energy_above_that_mixture_meV_per_atom": -52}, "notes_on_the_results": {"notes": ["DFT reaches this structure both by itself and after a learned potential has taken the relaxation's first steps. No distortion of lower symmetry was looked for, except any that an order of spins or orbitals brings, so the crystal may be unstable against one.", "The lowest orders that were compared lie within 1 meV per magnetic atom of each other, so in this method the crystal would order only below about 10 K, if at all, unless other pairs of spins couple more strongly.", "The relaxed crystal is itself among the listed phases, one built by analogy with a form of Cs₂TcF₇.", "Technetium and francium have no stable isotopes, so this crystal is radioactive.", "The magnetic order is undecided, since the lowest states are too close to rank with confidence.", "The band gap is indirect, from the zone-boundary point k = (1, 0, −0.5) to the zone-boundary point k = (0.5, 0.5, −0.5). The least direct gap lies at a point near k = (1, 0.33, −0.5). Here k is in the reciprocal axes of the conventional cell.", "Without a U, the gap in r²SCAN of a compound with moments on an open d shell can be several times too narrow."]}, "run_times": {"relaxation_and_ground_state": ["The learned potential PET-MAD, first guess at the structure, which DFT may not use (20 atoms): 12 s on 4 vCPUs (AMD EPYC).", "r²SCAN single point, 11 runs (spin-polarised): from 12 s (20 atoms, 36 k-points) to 81 s (20 atoms, 96 k-points) on 16 vCPUs, summing to 5.9 min.", "r²SCAN single point, 7 runs (20 atoms, light settings): from 29 s (18 k-points) to 57 s (18 k-points, spin-polarised) on 4 vCPUs (Intel Xeon), summing to 5.1 min.", "r²SCAN relaxation, 2 runs (20 atoms, spin-polarised): 2.6 min (36 k-points, 8 steps) and 2.8 min (18 k-points, 9 steps) on 16 vCPUs (Intel Xeon).", "r²SCAN single point with band energies, 3 runs (20 atoms, spin-polarised): from 52 s (18 k-points, bands at 12 k-points) to 3.9 min (96 k-points, bands at 65 k-points) on 16 vCPUs (Intel Xeon), summing to 6.6 min.", "r²SCAN+SOC single point with band energies (20 atoms, 18 k-points, bands at 12 k-points): 4.9 min on 16 vCPUs (Intel Xeon).", "Together these used 6.4 vCPU-hours."]}}